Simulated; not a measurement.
{"material": "Pm-3m HoHg(110) on R-3m Ca₂PI(10-14)", "family": "metals on semiconductors and insulators", "design": {"substrate": "Ca2PI", "film": "HoHg", "fit": 1}, "method": "One abrupt interface between two stoichiometric slabs in vacuum, at 0 K, with the film strained to the substrate. Indices are on the axes of each space group's standard setting. Each crystal was relaxed beforehand in r²SCAN+rVV10 in VASP. The learned potential PET-MAD ranked its faces and endings, and with D3 chose the arrangement, and but for magnetic metals and some other magnets set the film's thinning and inner displacements and each slab's far face, which DFT holds as they are. r²SCAN+rVV10 in our DFT code (PAW, 480 eV, dipole correction) relaxed up to 6 Å on each side of the interface, and the same atoms of each slab alone, for up to three pairs of endings. The values are those of the pair with the highest work of separation less the cost of its two cuts, which is the potential's less what the bare slabs gain in DFT. Band edges are those of the unstrained bulk crystals in HSE06, plus any spin–orbit shift from r²SCAN in VASP, lined up by the atoms' potentials in each slab's middle, and followed to the interface along any field there.", "check_against_measurements": {"summary": "The barriers were compared with published measurements on 249 pairs, whatever face was measured and with a pair's two barriers related by its measured gap, and were 0.45 eV off for electrons and 0.53 for holes (root mean square), with the largest misses on wide gaps. Their differences between two substrates under one metal beat predicting none, though for electrons only narrowly without the gaps of over 5 eV, but those between two metals on one substrate didn't: they were 0.44 eV off against 0.38, though 70% of those measured at 0.2 eV or more had the right sign. The works were compared with those of 62 pairs, mostly from liquid drops on ceramics or glass and then raised by 28% (the median by which the solid metals' calculated surface energies exceed their liquids' measured surface tensions), and were 0.76 J/m² too high on average, most of all on nitrides, SiC and diamond, and their differences were worse than predicting none (1.04 against 0.54 J/m²). The dipole is unchecked. Where two metals' barriers were calculated to differ by 0.65 eV or more, the measured difference was typically a third of that, so a ranking of metals is the calculation's, and may not hold in real contacts. The 25 electron barriers that were calculated at 0.6 eV or less, with 1.5 eV or more for holes, were 0.5 eV too low on average. About a fifth of the library was added after this comparison: most of its magnets, ordered alloys and semimetals, every crystal of over 24 atoms, and those with Pr, Nd or a noble gas. Eleven electron barriers with those metals, seven of them Cr's, were then 0.77 eV off, or 0.43 without Cr on BN, which was 2.2 eV too low. Three more were stopped unfinished.", "properties": {"electron barrier": {"bar": "missed, with an error in a change of substrate of 0.63 eV, against a bar of 0.40 and 1.31 for predicting no change", "least_change_taken_as_resolved": "0.65 eV"}, "hole barrier": {"bar": "missed, with an error in a change of substrate of 0.80 eV, against a bar of 0.40 and 1.71 for predicting no change", "least_change_taken_as_resolved": "0.8 eV"}}, "failed": {"a barrier's change between two metals on one substrate": "an error of 0.44 eV, against a bar of 0.40 and 0.38 for predicting no change", "work of separation": "an error in a change of 1.04 J/m², against a bar of 0.45 and 0.54 for predicting no change"}}, "known_limit": "Against measurements of liquid metals on crystals with a gap, this method's works of separation did worse than predicting no change. They are those of ideal, clean faces, and can be many times the measured ones, above all on diamond, SiC and nitrides. Where our DFT code holds a lanthanide's 4f shell in the core, it uses pslibrary's PAW files with an added f projector. That projector was set by agreement with VASP, so a repeat in VASP isn't wholly independent. Our DFT code often warns that a k-mesh, which is shifted off Γ, lacks the crystal's symmetry. For 107 bulk crystals with that warning, the HSE06 gaps were within 0.1 eV of VASP's. Its effect on the slabs is untested.", "warnings": ["The 4f electrons of Ho are held in the core, as for a trivalent atom, by pslibrary's PAW files with an added f projector that was set by agreement with VASP.", "Nothing tests how far the two crystals would react in time, or whether this interface could be grown. Other faces, endings or oxygen contents can give very different values."], "substrate": {"formula": "Ca2PI", "space_group": "R-3m", "lattice_lengths_A": [4.289, 4.289, 22.14], "face": "(10-14)", "cells_in_the_ending": 1, "outer_planes_before_relaxing": "CaPI, Ca at 0.5 Å", "on_the_relaxed_bare_face": "each element's outermost atom lies at a depth of 0.0 Å for I, 0.1 Å for Ca and 0.1 Å for P", "hse06_gap_eV": 2.32, "r2scan_rvv10_gap_without_spin_orbit_coupling_eV": 1.91, "spin_orbit_coupling_included": true, "bare_ionisation_energy_eV": 4.45, "bare_electron_affinity_eV": 2.12}, "film": {"formula": "HoHg", "space_group": "Pm-3m", "lattice_lengths_A": [3.66, 3.66, 3.66], "face": "(110)", "cells_in_the_ending": 1, "outer_planes_before_relaxing": "HoHg, HoHg at 2.6 Å", "on_the_relaxed_bare_face": "each element's outermost atom lies at a depth of 0.0 Å for Ho and 0.0 Å for Hg", "note": "The lattice lengths are the unstrained crystal's, and the bare levels the strained film's.", "bare_work_function_eV": 3.82}, "fit": "6 cells of HoHg(110) on 3 of Ca₂PI(10-14), with [1-12] along [20-2-1], in 114.4 Å² and 132 atoms; the film is strained by +1.5% and −0.9% in the plane and +0.0% along its normal", "values": {"electron_barrier_eV": 0.46, "hole_barrier_eV": 1.86, "work_of_separation_J_per_m2": 0.88, "shortest_distance_across_A": 2.76, "interface_dipole_eV": 1.23}, "standard_errors": {}, "definitions": {"electron_barrier_eV": "The substrate's conduction edge less the Fermi level.", "hole_barrier_eV": "The Fermi level less the substrate's valence edge.", "work_of_separation_J_per_m2": "The energy to part the interface into two relaxed slabs, with the film still strained.", "shortest_distance_across_A": "The shortest distance between an atom of the substrate and one of the film.", "interface_dipole_eV": "How far joining raises the film's levels against the substrate's, from where a common vacuum level puts them."}, "search": ["the learned potential PET-MAD, with D3's dispersion, relaxed 32 placings, and has a work of separation of 0.93 J/m² for this one", "Ca₂PI ends, before relaxing and in one cell of its face, in CaPI, Ca at 0.5 Å", "HoHg ends, before relaxing and in one cell of its face, in HoHg, HoHg at 2.6 Å", "the potential has no spin, and was given Y in place of Ho"], "other_endings": [], "bonding": "shortest distance across 2.76 Å (Ho–P, the film's atom first); contacts within 1.17 times their covalent radii and 0.7 Å of both atoms' shortest: Ho–P 3.5 per nm² at 2.76–3.48 Å, Hg–Ca 5.2 per nm² at 3.14–3.52 Å, Ho–I 1.7 per nm² at 3.32–3.49 Å, Ho–Ca 6.1 per nm² at 3.41–4.01 Å", "structure": {"cell_A": [[0.0, 8.888, 0.0], [-12.867, 0.0, 0.0], [0.0, 0.0, 43.2]], "symbols": "Ca P I Ca Ca P I Ca Ca P I Ca Ca P I Ca Ca P I Ca Ca P I Ca Ca P I Ca Ca P I Ca Ca P I Ca Ca P I Ca Ca P I Ca Ca P I Ca Ca P I Ca Ca P I Ca Ca P I Ca Ca P I Ca Ca P I Ca Ca P I Ca Ho Hg Ho Hg Ho Hg Ho Hg Ho Hg Ho Hg Ho Hg Ho Hg Ho Hg Ho Hg Ho Hg Ho Hg Ho Hg Ho Hg Ho Hg Ho Hg Ho Hg Ho Hg Ho Hg Ho Hg Ho Hg Ho Hg Ho Hg Ho Hg Ho Hg Ho Hg Ho Hg Ho Hg Ho Hg Ho Hg", "substrate_atoms": 72, "positions_from_the_learned_potential_A": [[-4.29, 5.64, 7.14], [-6.43, 7.39, 7.23], [-6.43, 3.0, 7.1], [-8.58, 0.37, 7.46], [-6.43, 7.64, 10.06], [-4.29, 0.62, 10.29], [-4.29, 5.04, 10.32], [-6.43, 2.47, 10.49], [-4.29, 0.82, 13.11], [-6.43, 2.68, 13.35], [-6.43, 7.12, 13.35], [-8.58, 4.54, 13.6], [-6.43, 2.89, 16.19], [-4.29, 4.75, 16.44], [-4.29, 0.3, 16.44], [-6.43, 6.61, 16.68], [-4.28, 4.95, 19.22], [-6.48, 6.8, 19.55], [-6.41, 2.33, 19.49], [-8.55, 8.71, 19.77], [-6.6, 6.84, 22.35], [-8.41, 0.27, 22.96], [-8.69, 4.33, 22.51], [-6.22, 1.97, 22.61], [-12.87, 5.64, 7.14], [-2.14, 7.39, 7.23], [-2.14, 3.0, 7.1], [-4.29, 0.37, 7.46], [-2.14, 7.64, 10.06], [-0.0, 0.62, 10.29], [-0.0, 5.04, 10.32], [-2.14, 2.47, 10.49], [-0.0, 0.82, 13.11], [-2.14, 2.68, 13.35], [-2.14, 7.12, 13.35], [-4.29, 4.54, 13.6], [-2.14, 2.89, 16.19], [-0.0, 4.75, 16.44], [-0.0, 0.3, 16.44], [-2.14, 6.61, 16.68], [-12.85, 4.97, 19.25], [-2.15, 6.81, 19.55], [-2.21, 2.28, 19.53], [-4.31, 8.58, 19.82], [-2.06, 6.87, 22.43], [-4.44, 8.62, 22.83], [-4.21, 4.44, 22.41], [-2.24, 1.64, 22.73], [-8.58, 5.64, 7.14], [-10.72, 7.39, 7.23], [-10.72, 3.0, 7.1], [-12.87, 0.37, 7.46], [-10.72, 7.64, 10.06], [-8.58, 0.62, 10.29], [-8.58, 5.04, 10.32], [-10.72, 2.47, 10.49], [-8.58, 0.82, 13.11], [-10.72, 2.68, 13.35], [-10.72, 7.12, 13.35], [-12.87, 4.54, 13.6], [-10.72, 2.89, 16.19], [-8.58, 4.75, 16.44], [-8.58, 0.3, 16.44], [-10.72, 6.61, 16.68], [-8.61, 4.94, 19.24], [-10.68, 6.86, 19.57], [-10.7, 2.31, 19.49], [-0.01, 8.65, 19.68], [-10.68, 7.09, 22.41], [-0.01, 8.86, 22.51], [-12.85, 4.36, 22.33], [-10.86, 1.89, 22.74], [-4.29, 5.65, 36.08], [-3.22, 8.62, 36.1], [-2.14, 7.13, 33.45], [-5.36, 7.14, 33.48], [-4.28, 5.65, 30.82], [-3.21, 8.61, 30.82], [-2.18, 7.19, 28.1], [-5.39, 7.15, 28.12], [-4.33, 5.7, 25.43], [-3.11, 8.82, 25.52], [-10.72, 5.65, 36.08], [-9.65, 8.62, 36.1], [-8.57, 7.13, 33.45], [-11.79, 7.14, 33.48], [-10.71, 5.65, 30.82], [-9.64, 8.61, 30.82], [-8.58, 7.13, 28.15], [-11.9, 7.18, 28.21], [-10.85, 5.5, 25.8], [-9.67, 8.32, 25.43], [-6.43, 8.62, 36.08], [-5.36, 2.69, 36.1], [-4.28, 1.2, 33.45], [-7.5, 1.21, 33.48], [-6.43, 8.61, 30.82], [-5.35, 2.69, 30.82], [-4.28, 1.19, 28.22], [-7.45, 1.18, 28.1], [-6.34, 8.65, 25.27], [-5.34, 2.69, 25.64], [-12.86, 8.62, 36.08], [-11.79, 2.69, 36.1], [-10.72, 1.2, 33.45], [-1.07, 1.21, 33.48], [-12.86, 8.61, 30.82], [-11.79, 2.69, 30.82], [-10.64, 1.12, 28.15], [-0.9, 1.14, 28.26], [-12.82, 8.63, 25.23], [-11.74, 2.61, 25.7], [-8.58, 2.69, 36.08], [-7.5, 5.65, 36.1], [-6.43, 4.17, 33.45], [-9.65, 4.18, 33.48], [-8.57, 2.69, 30.82], [-7.5, 5.65, 30.82], [-6.46, 4.18, 28.18], [-9.6, 4.08, 28.19], [-8.5, 2.52, 25.45], [-7.42, 5.74, 25.58], [-2.14, 2.69, 36.08], [-1.07, 5.65, 36.1], [-12.86, 4.17, 33.45], [-3.21, 4.18, 33.48], [-2.14, 2.69, 30.82], [-1.06, 5.65, 30.82], [-12.86, 4.19, 28.32], [-3.34, 4.3, 28.27], [-2.02, 2.83, 26.05], [-1.15, 5.76, 25.57]], "relaxed_positions_A": [[-4.29, 5.64, 7.14], [-6.43, 7.39, 7.23], [-6.43, 3.0, 7.1], [-8.58, 0.37, 7.46], [-6.43, 7.64, 10.06], [-4.29, 0.62, 10.29], [-4.29, 5.04, 10.32], [-6.43, 2.47, 10.49], [-4.29, 0.82, 13.11], [-6.43, 2.68, 13.35], [-6.43, 7.12, 13.35], [-8.58, 4.54, 13.6], [-6.43, 2.89, 16.19], [-4.29, 4.75, 16.44], [-4.29, 0.3, 16.44], [-6.43, 6.61, 16.68], [-4.28, 4.97, 19.25], [-6.47, 6.81, 19.54], [-6.41, 2.34, 19.47], [-8.55, 8.72, 19.83], [-6.58, 6.82, 22.37], [-8.41, 0.24, 22.96], [-8.7, 4.33, 22.5], [-6.23, 1.99, 22.63], [-12.87, 5.64, 7.14], [-2.14, 7.39, 7.23], [-2.14, 3.0, 7.1], [-4.29, 0.37, 7.46], [-2.14, 7.64, 10.06], [-0.0, 0.62, 10.29], [-0.0, 5.04, 10.32], [-2.14, 2.47, 10.49], [0.0, 0.82, 13.11], [-2.14, 2.68, 13.35], [-2.14, 7.12, 13.35], [-4.29, 4.54, 13.6], [-2.14, 2.89, 16.19], [0.0, 4.75, 16.44], [0.0, 0.3, 16.44], [-2.14, 6.61, 16.68], [-12.85, 4.98, 19.27], [-2.15, 6.81, 19.54], [-2.21, 2.29, 19.5], [-4.3, 8.58, 19.87], [-2.05, 6.87, 22.49], [-4.43, 8.65, 22.82], [-4.2, 4.44, 22.43], [-2.23, 1.64, 22.75], [-8.58, 5.64, 7.14], [-10.72, 7.39, 7.23], [-10.72, 3.0, 7.1], [-12.87, 0.37, 7.46], [-10.72, 7.64, 10.06], [-8.58, 0.62, 10.29], [-8.58, 5.04, 10.32], [-10.72, 2.47, 10.49], [-8.58, 0.82, 13.11], [-10.72, 2.68, 13.35], [-10.72, 7.12, 13.35], [-12.87, 4.54, 13.6], [-10.72, 2.89, 16.19], [-8.58, 4.75, 16.44], [-8.58, 0.3, 16.44], [-10.72, 6.61, 16.68], [-8.61, 4.95, 19.26], [-10.68, 6.87, 19.55], [-10.7, 2.31, 19.48], [-0.01, 8.66, 19.72], [-10.68, 7.08, 22.42], [-0.01, 8.85, 22.53], [-12.86, 4.35, 22.3], [-10.87, 1.89, 22.82], [-4.27, 5.67, 35.95], [-3.2, 8.63, 35.98], [-2.13, 7.14, 33.33], [-5.34, 7.15, 33.35], [-4.27, 5.66, 30.7], [-3.2, 8.62, 30.7], [-2.2, 7.23, 28.06], [-5.48, 7.18, 28.0], [-4.34, 5.63, 25.53], [-3.12, 8.73, 25.51], [-10.71, 5.67, 35.95], [-9.64, 8.63, 35.98], [-8.56, 7.14, 33.33], [-11.78, 7.15, 33.35], [-10.7, 5.66, 30.7], [-9.63, 8.62, 30.7], [-8.59, 7.14, 28.11], [-11.95, 7.19, 28.13], [-10.82, 5.56, 25.83], [-9.68, 8.42, 25.46], [-6.42, 8.63, 35.95], [-5.35, 2.7, 35.98], [-4.27, 1.22, 33.33], [-7.49, 1.23, 33.35], [-6.41, 8.62, 30.7], [-5.34, 2.7, 30.7], [-4.23, 1.2, 28.17], [-7.32, 1.16, 27.99], [-6.34, 8.65, 25.24], [-5.37, 2.67, 25.69], [-12.85, 8.63, 35.95], [-11.78, 2.7, 35.98], [-10.7, 1.22, 33.33], [-1.06, 1.23, 33.35], [-12.85, 8.62, 30.7], [-11.77, 2.7, 30.7], [-10.58, 1.13, 28.1], [-0.8, 1.15, 28.17], [-12.83, 8.65, 25.29], [-11.74, 2.67, 25.73], [-8.56, 2.7, 35.95], [-7.49, 5.67, 35.98], [-6.41, 4.18, 33.33], [-9.63, 4.19, 33.35], [-8.56, 2.7, 30.7], [-7.49, 5.66, 30.7], [-6.46, 4.18, 28.18], [-9.64, 4.06, 28.17], [-8.5, 2.6, 25.52], [-7.39, 5.76, 25.63], [-2.13, 2.7, 35.95], [-1.06, 5.67, 35.98], [-12.85, 4.18, 33.33], [-3.2, 4.19, 33.35], [-2.12, 2.7, 30.7], [-1.05, 5.66, 30.7], [-12.87, 4.21, 28.24], [-3.29, 4.32, 28.21], [-2.03, 2.77, 26.02], [-1.13, 5.72, 25.64]], "largest_force_eV_per_A": 0.04}, "run_times": ["structure search with the learned potential PET-MAD and D3 (132 atoms): 142 s on 16 vCPUs (AMD EPYC).", "r²SCAN+rVV10 potentials and edges of a bulk crystal in our DFT code (4 atoms): 6 s on 16 vCPUs (AMD EPYC).", "HSE06 band edges of a bulk crystal in our DFT code (4 atoms): 7 s on 16 vCPUs (AMD EPYC).", "r²SCAN+rVV10 relaxation of a slab in our DFT code, 3 runs (60 to 132 atoms): 33 to 534 s each on 16 vCPUs (AMD EPYC).", "r²SCAN+rVV10 single point of a slab in our DFT code (132 atoms): 227 s on 60 vCPUs (Intel Xeon).", "r²SCAN+rVV10 single point of a slab in our DFT code, 2 runs (60 to 72 atoms): 117 to 130 s each on 16 vCPUs (AMD EPYC)."]}